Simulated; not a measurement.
{"material": "Pmc2₁ InGaN₂(100) [wurtzite (11-20)] on Fm-3m CaS(100)", "family": "junctions of semiconductors and insulators", "design": {"substrate": "CaS", "film": "InGaN2", "fit": 1}, "method": "One abrupt interface between two stoichiometric slabs in vacuum, at 0 K, with the film strained to the substrate. Indices are on the axes of each space group's standard setting. Each crystal was relaxed beforehand in r²SCAN+rVV10 in VASP. The learned potential PET-MAD ranked its faces and endings, and with D3 chose the arrangement, and but for magnetic metals and some other magnets set the film's thinning and inner displacements and each slab's far face, which DFT holds as they are. r²SCAN+rVV10 in our DFT code (PAW, 480 eV, dipole correction) relaxed up to 6 Å on each side of the interface, and the same atoms of each slab alone, for up to three pairs of endings. The values are those of the pair with the highest work of separation less the cost of its two cuts, which is the potential's less what the bare slabs gain in DFT. Band edges are those of the unstrained bulk crystals in HSE06, plus any spin–orbit shift from r²SCAN in VASP, lined up by the atoms' potentials in each slab's middle, and followed to the interface along any field there.", "check_against_measurements": {"summary": "The valence offsets were compared with published measurements on 103 pairs, whatever face was measured, and the conduction offsets on 40, many of them derived from measured gaps. They were 0.91 and 0.93 eV off (root mean square). Half of the valence offsets were within 0.38 eV, but 19 missed by over 1 eV, and the worst by 3.9 eV. Sorted afterwards, those with a face that is said to be made neutral by a partly filled plane, or with a warning of a field, did no better than predicting no change, and those with a gap of over 6 eV were about 1.2 eV off. The work and the dipole are unchecked. About a fifth of the library was added after this comparison: most of its magnets, ordered alloys and semimetals, every crystal of over 24 atoms, and those with Pr, Nd or a noble gas.", "properties": {"valence offset": {"bar": "missed, with a mean error in a change of 0.92 eV, against a bar of 0.35 and 1.76 for predicting no change", "least_change_taken_as_resolved": "0.95 eV"}, "conduction offset": {"bar": "missed, with a mean error in a change of 0.70 eV, against a bar of 0.35 and 1.42 for predicting no change", "least_change_taken_as_resolved": "0.95 eV"}}}, "known_limit": "Our DFT code often warns that a k-mesh, which is shifted off Γ, lacks the crystal's symmetry. For 107 bulk crystals with that warning, the HSE06 gaps were within 0.1 eV of VASP's. Its effect on the slabs is untested.", "warnings": ["Under this face, InGaN₂'s ordered cell has planes with unlike shares of In and Ga, where a random alloy's are alike. So its bare levels and the values belong to this ordering and ending, and needn't be the alloy's.", "InGaN₂ is a small ordered cell, which stands for a crystal whose mixed atoms are usually disordered. Its gap and band edges may differ from a random one's by a few tenths of an eV.", "Nothing tests how far the two crystals would react in time, or whether this interface could be grown. Other faces, endings or oxygen contents can give very different values."], "substrate": {"formula": "CaS", "space_group": "Fm-3m", "lattice_lengths_A": [5.684, 5.684, 5.684], "face": "(100)", "cells_in_the_ending": 1, "outer_planes_before_relaxing": "CaS, CaS at 2.8 Å", "on_the_relaxed_bare_face": "each element's outermost atom lies at a depth of 0.0 Å for S and 0.1 Å for Ca", "hse06_gap_eV": 3.4, "r2scan_rvv10_gap_without_spin_orbit_coupling_eV": 2.75, "spin_orbit_coupling_included": false, "bare_ionisation_energy_eV": 5.45, "bare_electron_affinity_eV": 2.06}, "film": {"formula": "InGaN2", "space_group": "Pmc2_1", "lattice_lengths_A": [3.341, 5.848, 5.45], "face": "(100)", "cells_in_the_ending": 1, "outer_planes_before_relaxing": "In₂N₂, Ga₂N₂ at 1.7 Å", "on_the_relaxed_bare_face": "each element's outermost atom lies at a depth of 0.0 Å for N, 0.1 Å for In and 1.6 Å for Ga", "note": "The lattice lengths are the unstrained crystal's, and the bare levels the strained film's.", "hse06_gap_eV": 1.59, "r2scan_rvv10_gap_without_spin_orbit_coupling_eV": 0.82, "spin_orbit_coupling_included": true, "bare_ionisation_energy_eV": 5.61, "bare_electron_affinity_eV": 4.01}, "fit": "1 cell of InGaN₂(100) on 2 of CaS(100), with [010] along [001], in 32.3 Å² and 84 atoms; the film is strained by +4.3% and −2.8% in the plane and +0.0% along its normal", "values": {"valence_offset_eV": 0.75, "conduction_offset_eV": -1.05, "work_of_separation_J_per_m2": 1.95, "shortest_distance_across_A": 2.36, "interface_dipole_eV": 0.91, "alignment": "straddling (type I), with the lower conduction edge in InGaN₂ and the higher valence edge in InGaN₂"}, "standard_errors": {}, "definitions": {"valence_offset_eV": "The film's valence edge less the substrate's.", "conduction_offset_eV": "The film's conduction edge less the substrate's.", "work_of_separation_J_per_m2": "The energy to part the interface into two relaxed slabs, with the film still strained.", "shortest_distance_across_A": "The shortest distance between an atom of the substrate and one of the film.", "interface_dipole_eV": "How far joining raises the film's levels against the substrate's, from where a common vacuum level puts them."}, "search": ["the learned potential PET-MAD, with D3's dispersion, relaxed 32 placings of 2 pairs of endings, and has a work of separation of 1.88 J/m² for this one", "CaS ends, before relaxing and in one cell of its face, in CaS, CaS at 2.8 Å", "InGaN₂ ends, before relaxing and in one cell of its face, in In₂N₂, Ga₂N₂ at 1.7 Å", "InGaN₂'s indices are on its ordered cell's axes, and its (100) is the (11-20) face of its parent wurtzite"], "other_endings": ["in the same DFT with InGaN₂ ending in Ga₂N₂, In₂N₂ at 1.7 Å, which ranks 0.19 J/m² behind: valence offset +0.66 eV, conduction offset −1.14 eV, dipole +1.90 eV and work of separation 1.76 J/m², with a bare ionisation energy of 6.69 eV for InGaN₂ and N–Ca nearest across (its joined cell's furthest atom, of Ga, moved 0.21 Å)"], "bonding": "shortest distance across 2.36 Å (N–Ca, the film's atom first); contacts within 1.17 times their covalent radii and 0.7 Å of both atoms' shortest: N–Ca 6.2 per nm² at 2.36 Å, In–S 6.2 per nm² at 2.59 Å", "structure": {"cell_A": [[4.019, 4.019, 0.0], [-4.019, 4.019, 0.0], [0.0, 0.0, 56.0]], "symbols": "Ca S Ca S Ca S Ca S Ca S Ca S Ca S Ca S Ca S Ca S Ca S Ca S Ca S Ca S Ga Ga N N In In N N Ga Ga N N In In N N Ga Ga N N In In N N Ga Ga N N In In N N Ga Ga N N In In N N Ga Ga N N In In N N Ga Ga N N In In N N", "substrate_atoms": 28, "positions_from_the_learned_potential_A": [[-4.02, 4.02, 7.5], [-2.01, 6.03, 7.42], [-2.01, 6.03, 10.26], [0.0, 8.04, 10.3], [0.0, 0.0, 13.12], [2.01, 2.01, 13.12], [2.01, 2.01, 15.96], [0.0, 0.0, 15.96], [0.0, 0.0, 18.8], [-2.01, 6.03, 18.8], [-2.01, 6.03, 21.61], [-0.0, 0.0, 21.65], [0.01, 0.02, 24.57], [1.97, 2.01, 24.44], [0.0, 4.02, 7.5], [-2.01, 2.01, 7.42], [-2.01, 2.01, 10.26], [0.0, 4.02, 10.3], [-0.0, 4.02, 13.12], [-2.01, 2.01, 13.12], [2.01, 6.03, 15.96], [-0.0, 4.02, 15.96], [-0.0, 4.02, 18.8], [-2.01, 2.01, 18.8], [2.01, 6.03, 21.61], [-0.0, 4.02, 21.65], [-0.02, 4.01, 24.57], [-2.01, 2.05, 24.44], [-0.19, 3.19, 48.28], [-3.18, 4.21, 48.28], [1.18, 1.99, 48.58], [-1.99, 2.83, 48.58], [-1.43, 6.11, 46.96], [1.93, 5.45, 46.96], [0.05, 4.47, 46.86], [3.57, 3.97, 46.86], [-0.11, 3.39, 45.19], [-3.4, 4.13, 45.18], [1.26, 1.95, 45.23], [-1.95, 2.76, 45.23], [-1.44, 6.06, 43.55], [1.97, 5.46, 43.55], [0.07, 4.45, 43.55], [3.58, 3.95, 43.55], [-0.1, 3.41, 41.88], [-3.41, 4.12, 41.88], [1.24, 1.94, 41.88], [-1.94, 2.78, 41.88], [-1.44, 6.06, 40.21], [1.97, 5.46, 40.21], [0.07, 4.45, 40.21], [3.58, 3.95, 40.21], [-0.1, 3.41, 38.54], [-3.41, 4.12, 38.54], [1.24, 1.94, 38.54], [-1.94, 2.78, 38.54], [-1.44, 6.06, 36.87], [1.97, 5.46, 36.87], [0.07, 4.45, 36.87], [3.58, 3.95, 36.87], [-0.1, 3.41, 35.2], [-3.41, 4.12, 35.2], [1.24, 1.94, 35.2], [-1.94, 2.78, 35.2], [-1.44, 6.06, 33.53], [1.97, 5.46, 33.53], [0.07, 4.45, 33.53], [3.58, 3.95, 33.53], [-0.1, 3.41, 31.86], [-3.41, 4.12, 31.86], [1.24, 1.94, 31.86], [-1.94, 2.78, 31.86], [-1.44, 6.06, 30.19], [1.98, 5.46, 30.19], [0.07, 4.46, 30.2], [3.58, 3.95, 30.2], [-0.1, 3.42, 28.52], [-3.42, 4.12, 28.52], [1.23, 1.95, 28.5], [-1.94, 2.79, 28.5], [-1.35, 6.05, 26.94], [1.99, 5.37, 26.94], [0.07, 4.45, 26.9], [3.59, 3.95, 26.9]], "relaxed_positions_A": [[-4.02, 4.02, 7.5], [-2.01, 6.03, 7.42], [-2.01, 6.03, 10.26], [0.0, 8.04, 10.3], [0.0, 0.0, 13.12], [2.01, 2.01, 13.12], [2.01, 2.01, 15.96], [0.0, 0.0, 15.96], [0.0, 0.0, 18.8], [-2.01, 6.03, 18.8], [-2.01, 6.03, 21.62], [-0.0, 0.0, 21.65], [0.0, 0.02, 24.58], [1.97, 2.02, 24.44], [0.0, 4.02, 7.5], [-2.01, 2.01, 7.42], [-2.01, 2.01, 10.26], [0.0, 4.02, 10.3], [0.0, 4.02, 13.12], [-2.01, 2.01, 13.12], [2.01, 6.03, 15.96], [0.0, 4.02, 15.96], [0.0, 4.02, 18.8], [-2.01, 2.01, 18.8], [2.01, 6.03, 21.62], [0.0, 4.02, 21.65], [-0.02, 4.02, 24.58], [-2.01, 2.05, 24.44], [-0.19, 3.19, 48.28], [-3.18, 4.21, 48.28], [1.18, 1.99, 48.58], [-1.99, 2.83, 48.58], [-1.43, 6.11, 46.96], [1.93, 5.45, 46.96], [0.05, 4.47, 46.86], [3.57, 3.97, 46.86], [-0.11, 3.39, 45.19], [-3.39, 4.13, 45.19], [1.26, 1.95, 45.23], [-1.95, 2.76, 45.24], [-1.44, 6.06, 43.55], [1.97, 5.46, 43.55], [0.07, 4.45, 43.55], [3.58, 3.94, 43.55], [-0.1, 3.4, 41.88], [-3.41, 4.12, 41.88], [1.25, 1.94, 41.88], [-1.94, 2.78, 41.88], [-1.44, 6.06, 40.21], [1.97, 5.46, 40.21], [0.07, 4.45, 40.21], [3.58, 3.94, 40.21], [-0.1, 3.4, 38.54], [-3.41, 4.12, 38.54], [1.25, 1.94, 38.54], [-1.94, 2.78, 38.54], [-1.44, 6.06, 36.87], [1.97, 5.46, 36.87], [0.07, 4.45, 36.87], [3.58, 3.94, 36.87], [-0.1, 3.4, 35.2], [-3.41, 4.12, 35.2], [1.25, 1.94, 35.2], [-1.94, 2.78, 35.2], [-1.44, 6.06, 33.53], [1.97, 5.46, 33.53], [0.07, 4.45, 33.53], [3.58, 3.94, 33.53], [-0.1, 3.4, 31.86], [-3.41, 4.12, 31.86], [1.25, 1.94, 31.86], [-1.94, 2.78, 31.86], [-1.44, 6.06, 30.19], [1.98, 5.46, 30.19], [0.08, 4.46, 30.21], [3.58, 3.95, 30.2], [-0.1, 3.42, 28.52], [-3.42, 4.12, 28.52], [1.24, 1.94, 28.5], [-1.94, 2.78, 28.5], [-1.36, 6.05, 26.93], [1.99, 5.38, 26.93], [0.07, 4.45, 26.9], [3.59, 3.95, 26.9]], "largest_force_eV_per_A": 0.018}, "run_times": ["structure search with the learned potential PET-MAD and D3 (84 atoms): 170 s on 16 vCPUs (AMD EPYC).", "r²SCAN+rVV10 potentials and edges of a bulk crystal in our DFT code, 2 runs (2 to 8 atoms): 4 s each on 16 vCPUs (AMD EPYC).", "HSE06 band edges of a bulk crystal in our DFT code, 2 runs (2 to 8 atoms): 10 to 22 s each on 16 vCPUs (AMD EPYC, Intel Xeon).", "r²SCAN+rVV10 relaxation of a slab in our DFT code, 5 runs (28 to 84 atoms): 27 to 178 s each on 16 vCPUs (AMD EPYC).", "r²SCAN+rVV10 single point of a slab in our DFT code, 5 runs (28 to 84 atoms): 9 to 44 s each on 16 vCPUs (AMD EPYC)."]}